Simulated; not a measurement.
{"property": "segregation of a dopant, solute or vacancy to a planar fault", "host": "SiC", "host_structure": "zinc-blende", "fault": "coherent twin boundary on (1 1 1)", "guest": "interstitial Na, at a charge of +1", "series": ["Interstitials at the coherent twin boundary on (1 1 1) in zinc-blende SiC"], "definition": "A segregation energy is that of the cell with the guest at a site, less that with it at the reference, 7.9 Å from the fault's middle. A negative one means that the fault binds the guest. The twin is a rotated one, which keeps the crystal's polarity. The cell has a uniform background of opposite charge, and no free carriers. The record is for this charge alone, which needn't be the stable one. The fault is polar: in r²SCAN an electron's potential energy steps by +0.128 eV across it, as the height rises towards the cation face. So a positive guest lies 0.128 eV higher anywhere below the fault, until free carriers screen the step. Its energies are shifted to count from the crystal on the other side, with the repeated cell's own field taken out. Every method takes r²SCAN's step, so they agree more than they otherwise would.", "method": "r²SCAN, with plane waves and PAW, in a fixed periodic cell of 336 sites, in which the faults lie 18 Å apart and the guest 10.7 Å from its images. The learned potential PET-MAD, which knows no charge, relaxed 36 starts, in the empty spheres and bonds near the fault and far from it. r²SCAN relaxed every atom from 21 starts, among them the potential's lowest forms, shaken and without symmetry. The plane waves faded out smoothly about a cutoff of 390 eV, with Gaussian smearing of 0.01 eV, and energies are taken to zero width. The k-mesh was 2×2×1, shifted off Γ. The DFT code's search for lower electronic states ran on each final structure, and included magnetic ones. HSE06 and PBEsol repeated the main sites as single points on r²SCAN's structures, at 390 and 390 eV. The structures were scaled by 1.000 for PBEsol, which brings the pure host to that functional's own volume. There is no spin–orbit coupling, and no vibration or temperature. Neighbours are listed out to 2.30 Å, or to 1.22 times the nearest one's distance if that is more.", "known_errors": "No segregation energy has been checked against a measurement. Wider or longer cells moved ten guests' energies by 0.003 eV (3%) on average, and at most by 0.019. A search with about three times the starts, and harder shakes, changed one of 32 cases drawn at random by over 0.01 eV: an interstitial H, by 0.08. None of those guests had a lone pair.", "segregation_energy_on_the_lowest_site_found_in_the_fault's_own_layers_eV": {"r2SCAN": -1.281, "HSE06": -1.265, "PBEsol": -1.215}, "agreement": "The methods agree on the sign. They span 0.066, or 5% of their mean size.", "sites": [{"height_ang": -0.02, "segregation_energy_eV": {"r2SCAN": -1.281, "HSE06": -1.265, "PBEsol": -1.215}, "r2SCAN": {"neighbours_ang": "3 C at 2.088, 3 Si at 2.190, 3 C at 2.371, 3 Si at 2.476", "bader_charge_e": 0.75, "gap_on_a_mesh_that_misses_the_band_edges_eV": 1.98}}, {"height_ang": -2.21, "segregation_energy_eV": {"r2SCAN": 0.111}, "r2SCAN": {"neighbours_ang": "4 C at 1.988, 3 Si at 2.323, 3 Si at 2.328", "bader_charge_e": 0.73, "gap_on_a_mesh_that_misses_the_band_edges_eV": 1.91}}, {"height_ang": 2.22, "segregation_energy_eV": {"r2SCAN": 0.436}, "r2SCAN": {"neighbours_ang": "1 Si at 2.107, 3 Si at 2.112, 3 C at 2.210, 3 C at 2.219", "bader_charge_e": 0.74, "gap_on_a_mesh_that_misses_the_band_edges_eV": 1.98}}, {"height_ang": -2.82, "segregation_energy_eV": {"r2SCAN": 0.532}, "r2SCAN": {"neighbours_ang": "4 Si at 2.112, 3 C at 2.210, 3 C at 2.221", "bader_charge_e": 0.74, "gap_on_a_mesh_that_misses_the_band_edges_eV": 1.87}}, {"height_ang": 2.83, "segregation_energy_eV": {"r2SCAN": 0.015}, "r2SCAN": {"neighbours_ang": "4 C at 1.987, 6 Si at 2.324", "bader_charge_e": 0.73, "gap_on_a_mesh_that_misses_the_band_edges_eV": 1.94}}, {"height_ang": -4.73, "segregation_energy_eV": {"r2SCAN": 0.129}, "r2SCAN": {"neighbours_ang": "4 C at 1.988, 6 Si at 2.324", "bader_charge_e": 0.73, "gap_on_a_mesh_that_misses_the_band_edges_eV": 1.86}}, {"height_ang": 4.73, "segregation_energy_eV": {"r2SCAN": 0.421}, "r2SCAN": {"neighbours_ang": "4 Si at 2.111, 3 C at 2.213, 3 C at 2.220", "bader_charge_e": 0.74, "gap_on_a_mesh_that_misses_the_band_edges_eV": 1.87}}, {"height_ang": -7.24, "segregation_energy_eV": {"r2SCAN": 0.128}, "r2SCAN": {"neighbours_ang": "4 C at 1.988, 3 Si at 2.322, 3 Si at 2.327", "bader_charge_e": 0.73, "gap_on_a_mesh_that_misses_the_band_edges_eV": 1.84}}, {"height_ang": 7.24, "segregation_energy_eV": {"r2SCAN": 0.421}, "r2SCAN": {"neighbours_ang": "4 Si at 2.111, 3 C at 2.212, 3 C at 2.220", "bader_charge_e": 0.74, "gap_on_a_mesh_that_misses_the_band_edges_eV": 1.82}}, {"height_ang": 7.86, "role": "the reference", "stands_at_eV": 0.0, "r2SCAN": {"neighbours_ang": "4 C at 1.988, 3 Si at 2.322, 3 Si at 2.327", "bader_charge_e": 0.73, "gap_on_a_mesh_that_misses_the_band_edges_eV": 1.83}}, {"height_ang": -7.86, "segregation_energy_eV": {"r2SCAN": 0.548}, "r2SCAN": {"neighbours_ang": "4 Si at 2.111, 3 C at 2.212, 3 C at 2.220", "bader_charge_e": 0.74, "gap_on_a_mesh_that_misses_the_band_edges_eV": 1.81}}], "clean_fault_r2SCAN": {"energy_mJ_per_m2": -2.4, "expansion_along_the_normal_ang": 0.007, "volume_for_each_site_ang3": 10.34}, "perfect_crystal_r2SCAN": {"space_group": "F-43m (216)", "unstrained_cell_to_which_the_indices_refer": {"a_ang": 4.356, "b_ang": 4.356, "c_ang": 4.356, "alpha": 90.0, "beta": 90.0, "gamma": 90.0}, "bulk_modulus_at_fixed_shape_and_sites_GPa": 227, "unstrained_gap_eV": 1.72}, "structures_r2SCAN": {"about": "The atoms are those nearest the guest, in Å from it, with z along the fault's normal.", "cell_ang": [[9.241, -5.336, 0.0], [0.0, 10.671, 0.0], [0.0, 0.0, 35.227]], "at_a_height_of_-0.02_ang": ["Na 0.000 0.000 0.000", "C -1.595 0.921 0.983", "C 0.000 -1.842 0.983", "C 1.595 0.921 0.983", "Si -1.684 0.972 -1.007", "Si 0.000 -1.945 -1.007", "Si 1.684 0.972 -1.007", "C -1.543 -0.891 -1.565", "C 0.000 1.782 -1.564", "C 1.543 -0.891 -1.565", "Si -1.598 -0.923 1.651", "Si 0.000 1.845 1.651", "Si 1.598 -0.923 1.651"], "at_the_reference": ["Na 0.000 0.000 0.000", "C -1.620 0.935 0.673", "C 0.000 -1.870 0.673", "C 1.619 0.935 0.673", "C 0.000 0.000 -1.989", "Si -1.641 0.947 -1.342", "Si 0.000 -1.894 -1.342", "Si 1.641 0.947 -1.342", "Si -1.638 -0.945 1.356", "Si 0.000 1.891 1.356", "Si 1.637 -0.946 1.356"]}, "run_times": ["r²SCAN relaxation of the perfect crystal, in the DFT code (2 atoms): 8 s on 8 vCPUs (AMD EPYC).", "r²SCAN relaxation of a fault, with single points of it and of the perfect crystal, in the DFT code, 2 runs (28 to 56 atoms): 40 to 128 s each on 16 vCPUs (AMD EPYC).", "a search of a guest's sites and forms on the learned potential PET-MAD (336 atoms): 614 s on 16 vCPUs (AMD EPYC).", "r²SCAN runs of the wide cell without a guest, in the DFT code, 2 runs (336 atoms): 35 to 84 s each on 16 vCPUs (AMD EPYC, Intel Xeon).", "r²SCAN relaxation and single point of a guest at one site, in the DFT code, 21 runs (337 atoms): 236 to 1,012 s each on 16 vCPUs (AMD EPYC, Intel Xeon).", "HSE06 single points on r²SCAN's structures, in the DFT code (337 atoms): 36 s on one H100.", "PBEsol search for the perfect crystal's volume, in the DFT code (2 atoms): 3 s on 8 vCPUs (AMD EPYC).", "PBEsol single points on r²SCAN's structures, in the DFT code, 2 runs (337 atoms): 231 to 393 s each on 16 vCPUs (Intel Xeon)."]}